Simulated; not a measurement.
{"formula": "Ba2Al6O11", "space_group": "Pnnm", "property": "surface energy and band edges", "of": {"face": "(0 1 1)", "terminations": ["AlO, with Al at 0.23 Å beneath it as cut", "Ba, with O at 0.42 Å beneath it as cut"]}, "method": {"name": "r²SCAN on a slab", "program": "dft"}, "notes": ["The cut breaks 11.7 Ba–O (2.71 to 3.28 Å) and 8.4 Al–O (1.74 to 1.94 Å) bonds per nm², for the two new faces together.", "The slab's two sides differ, so its energy and stress are their means, and any pair of numbers is in the order of the terminations.", "The slab is bare and stoichiometric. A learned potential (PET-OMat) chose its cut.", "The remaining notes are on the crystal's structure and ground state.", "The gap in r²SCAN is typically 20 to 30% too narrow, by our tests."], "caution": "Some of these results are doubtful; see the notes after them.", "structure": {"cell": {"a": 4.923, "b": 22.766, "c": 8.483}, "sites": [["Ba", "4g", 0.0305, 0.1558, 0], ["Ba", "4g", 0.3936, 0.6386, 0], ["Al", "2a", 0, 0, 0], ["Al", "2c", 0, 0.5, 0], ["Al", "4e", 0, 0, 0.3327], ["Al", "8h", 0.011, 0.4274, 0.3194], ["Al", "8h", 0.1129, 0.2869, 0.2039], ["O", "4g", 0.0649, 0.2953, 0], ["O", "4g", 0.3274, 0.4579, 0], ["O", "4g", 0.3338, 0.0565, 0], ["O", "8h", 0.011, 0.3501, 0.3058], ["O", "8h", 0.0365, 0.7792, 0.2644], ["O", "8h", 0.1519, 0.9538, 0.1626], ["O", "8h", 0.1763, 0.5461, 0.1601]], "relaxed_in": "r²SCAN", "starting_structure": "a guess, made by putting other elements into another crystal's structure, and relaxing or resizing it with learned potentials", "slab": {"atoms": 228, "thickness_A": 23.8, "surface_cell": {"a": 4.92, "b": 24.3, "gamma": 90.0}}}, "values": {"mean_surface_energy_J_per_m2": null, "ionisation_energy_eV": null, "electron_affinity_eV": null}, "ground_state": {"method": "r²SCAN", "program": "dft", "energy_above_hull_meV_per_atom": 0, "magnetic_order": "none"}, "notes_on_the_results": {"notes": ["As cut, the slab has an electric field inside, from a polar cut or from charge that passes between its sides, and it wasn't relaxed. Another termination of this face needn't have one. Such a field tilts a slab's levels, and makes its energy depend on its thickness. So its figures are unreliable, and none is given as a value."], "on_the_method": {"known_error": "None applies, since it gives no value."}}, "run_times": {"this_property": ["The learned potential PET-OMat, first guess at the structure, which DFT may not use (76 atoms): 13 s on 4 vCPUs (AMD EPYC).", "The learned potential PET-OMat, screening and relaxations of candidate slabs, 8 runs: from 7 s (at most 128 atoms) to 10 min (at most 200 atoms, 4 faces) on 16 vCPUs, summing to 30 min.", "r²SCAN single point, 23 runs: from 16 s (76 atoms, 15 k-points) to 20 min (228 atoms, 33 k-points, cell with vacuum) on 16 vCPUs, summing to 1.8 h.", "r²SCAN relaxation in a fixed cell, 4 runs (cell with vacuum): from 35 s (76 atoms, 8 k-points, 7 steps) to 3.6 min (228 atoms, 4 k-points, 8 steps) on 16 vCPUs (Intel Xeon), summing to 8.0 min.", "r²SCAN single point with band energies, 4 runs: from 16 s (76 atoms, 8 k-points, bands at 1 k-point) to 5.2 min (228 atoms, 5 k-points, bands at 14 k-points, cell with vacuum) on 16 vCPUs (Intel Xeon), summing to 9.6 min.", "HSE06 single point (76 atoms, 8 k-points): 50 s on 32 vCPUs (Intel Xeon).", "HSE06 single point, 2 runs (cell with vacuum): 2.6 min (76 atoms, 6 k-points) and 4.7 min (152 atoms, 3 k-points) on 16 vCPUs (Intel Xeon).", "Together these used 44 vCPU-hours.", "These runs were for 6 cuts of its faces together."]}}